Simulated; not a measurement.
{"formula": "Na2Al2SiS6", "space_group": "Cc", "property": "effective masses", "method": {"name": "r²SCAN without spin–orbit coupling or phonons, as the bare bands' conductivity masses, averaged over each edge's carriers at 300 K", "program": "The DFT code and BoltzTraP2 26.3.1", "known_error": "We have no test on bands as narrow as its holes', whose masses depend strongly on the functional, and whose real carriers often hop as small polarons, while in our tests the electrons' masses of 12 semiconductors were 8% off HSE06's."}, "notes": ["A carrier's mass is the harmonic mean over directions.", "The distance to the next band is the least at one k-point, among the states within 0.1 eV of the edge.", "Coordinates of k are in the reciprocal axes of the conventional cell.", "The remaining notes are on the crystal's structure and ground state.", "The gap in r²SCAN is typically 20 to 30% too narrow, by our tests."], "structure": {"cell": {"a": 11.3, "b": 7.994, "c": 11.666, "beta": 106.29}, "sites": [["Na", "4a", 0, 0.0573, 0], ["Na", "4a", 0.2185, 0.2698, 0.6831], ["Al", "4a", 0.0487, 0.4293, 0.3122], ["Al", "4a", 0.3712, 0.047, 0.0135], ["Si", "4a", 0.3067, 0.2163, 0.26], ["S", "4a", 0.0029, 0.2913, 0.8121], ["S", "4a", 0.0219, 0.299, 0.4736], ["S", "4a", 0.2294, 0.0193, 0.3363], ["S", "4a", 0.2377, 0.216, 0.0726], ["S", "4a", 0.2562, 0.447, 0.3282], ["S", "4a", 0.4354, 0.175, 0.6353]], "relaxed_in": "r²SCAN", "starting_structure": "a guess, made by putting other elements into another crystal's structure, and relaxing or resizing it with learned potentials"}, "values": {"electron_mass_mₑ": 0.6, "electron_masses_by_direction_mₑ": {"at 9° from the normal to the ab plane": 0.5, "along b": 0.62, "at 9° from a": 0.7}, "electron_density_of_states_mass_mₑ": 0.58, "effective_density_of_conduction_states_at_300_K_per_cm3": 1.1e+19, "conduction_bottom_at": "Γ", "distance_to_the_next_conduction_band_eV": 0.41, "hole_mass_mₑ": 4.2, "hole_masses_by_direction_mₑ": {"at 9° from c": 1.9, "along b": 9.7, "at 9° from the normal to the bc plane": 12}, "hole_density_of_states_mass_mₑ": 6.6, "effective_density_of_valence_states_at_300_K_per_cm3": 4.3e+20, "valence_top_at": "near k = (0.43, 0, 0.07)", "distance_to_the_next_valence_band_eV": 0.01}, "ground_state": {"method": "r²SCAN", "program": "dft", "energy_above_hull_meV_per_atom": 0, "magnetic_order": "none"}, "run_times": {"this_property": ["r²SCAN single point with band energies, 5 runs (22 atoms, 24 k-points): from 18 s (bands at 34 k-points) to 78 s (bands at 263 k-points) on 16 vCPUs (Intel Xeon), summing to 4.6 min.", "r²SCAN single point with band energies (22 atoms, 24 k-points, bands at 1 k-point): 13 s on 4 vCPUs (Intel Xeon).", "BoltzTraP2, band interpolation and Boltzmann transport (22 atoms, 8 bands, 504 irreducible k-points): 4 s on 4 vCPUs (AMD EPYC).", "Together these used 74 vCPU-minutes."]}}